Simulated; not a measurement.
{"material": "Pn-3m SiC₂N₄(111) on P-3m1 Tm₂O₂S(0001)", "family": "junctions of semiconductors and insulators", "design": {"substrate": "Tm2O2S", "film": "SiC2N4", "fit": 1}, "method": "One abrupt interface between two stoichiometric slabs in vacuum, at 0 K, with the film strained to the substrate. Indices are on the axes of each space group's standard setting. Each crystal was relaxed beforehand in r²SCAN+rVV10 in VASP. The learned potential PET-MAD ranked its faces and endings, and with D3 chose the arrangement, and but for magnetic metals and some other magnets set the film's thinning and inner displacements and each slab's far face, which DFT holds as they are. r²SCAN+rVV10 in our DFT code (PAW, 480 eV, dipole correction) relaxed up to 6 Å on each side of the interface, and the same atoms of each slab alone, for up to three pairs of endings. The values are those of the pair with the highest work of separation less the cost of its two cuts, which is the potential's less what the bare slabs gain in DFT. Band edges are those of the unstrained bulk crystals in HSE06, plus any spin–orbit shift from r²SCAN in VASP, lined up by the atoms' potentials in each slab's middle, and followed to the interface along any field there.", "check_against_measurements": {"summary": "The valence offsets were compared with published measurements on 103 pairs, whatever face was measured, and the conduction offsets on 40, many of them derived from measured gaps. They were 0.91 and 0.93 eV off (root mean square). Half of the valence offsets were within 0.38 eV, but 19 missed by over 1 eV, and the worst by 3.9 eV. Sorted afterwards, those with a face that is said to be made neutral by a partly filled plane, or with a warning of a field, did no better than predicting no change, and those with a gap of over 6 eV were about 1.2 eV off. The work and the dipole are unchecked. About a fifth of the library was added after this comparison: most of its magnets, ordered alloys and semimetals, every crystal of over 24 atoms, and those with Pr, Nd or a noble gas.", "properties": {"valence offset": {"bar": "missed, with a mean error in a change of 0.92 eV, against a bar of 0.35 and 1.76 for predicting no change", "least_change_taken_as_resolved": "0.95 eV"}, "conduction offset": {"bar": "missed, with a mean error in a change of 0.70 eV, against a bar of 0.35 and 1.42 for predicting no change", "least_change_taken_as_resolved": "0.95 eV"}}}, "known_limit": "Where our DFT code holds a lanthanide's 4f shell in the core, it uses pslibrary's PAW files with an added f projector. That projector was set by agreement with VASP, so a repeat in VASP isn't wholly independent.", "warnings": ["The 4f electrons of Tm are held in the core, as for a trivalent atom, by pslibrary's PAW files with an added f projector that was set by agreement with VASP.", "Nothing tests how far the two crystals would react in time, or whether this interface could be grown. Other faces, endings or oxygen contents can give very different values."], "caution": "Some of these results are doubtful; see the notes after them.", "substrate": {"formula": "Tm2O2S", "space_group": "P-3m1", "lattice_lengths_A": [3.705, 3.705, 6.474], "face": "(0001)", "cells_in_the_ending": 1, "outer_planes_before_relaxing": "O, Tm at 0.6 Å, S at 2.4 Å", "on_the_relaxed_bare_face": "each element's outermost atom lies at a depth of 0.0 Å for O, 0.6 Å for Tm and 2.4 Å for S", "hse06_gap_eV": 4.13, "r2scan_rvv10_gap_without_spin_orbit_coupling_eV": 3.45, "spin_orbit_coupling_included": true, "bare_ionisation_energy_eV": 5.89, "bare_electron_affinity_eV": 1.76}, "film": {"formula": "SiC2N4", "space_group": "Pn-3m", "lattice_lengths_A": [6.639, 6.639, 6.639], "face": "(111)", "cells_in_the_ending": 1, "outer_planes_before_relaxing": "SiN, N₃ at 0.8 Å, C₄ at 1.2 Å, N₃ at 1.6 Å", "on_the_relaxed_bare_face": "each element's outermost atom lies at a depth of 0.0 Å for N, 0.1 Å for C and 0.3 Å for Si", "note": "The lattice lengths are the unstrained crystal's, and the bare levels the strained film's.", "hse06_gap_eV": 5.56, "r2scan_rvv10_gap_without_spin_orbit_coupling_eV": 4.79, "spin_orbit_coupling_included": false, "bare_ionisation_energy_eV": 6.9, "bare_electron_affinity_eV": 1.34}, "fit": "1 cell of SiC₂N₄(111) on 7 of Tm₂O₂S(0001), with [10-1] along [5-4-10], in 83.2 Å² and 175 atoms; the film is strained by +4.4% and +4.4% in the plane and −6.0% along its normal", "values": {"valence_offset_eV": -0.42, "conduction_offset_eV": 1.01, "work_of_separation_J_per_m2": 1.06, "shortest_distance_across_A": 1.65, "interface_dipole_eV": 0.59, "alignment": "straddling (type I), with the lower conduction edge in Tm₂O₂S and the higher valence edge in Tm₂O₂S"}, "standard_errors": {}, "definitions": {"valence_offset_eV": "The film's valence edge less the substrate's.", "conduction_offset_eV": "The film's conduction edge less the substrate's.", "work_of_separation_J_per_m2": "The energy to part the interface into two relaxed slabs, with the film still strained.", "shortest_distance_across_A": "The shortest distance between an atom of the substrate and one of the film.", "interface_dipole_eV": "How far joining raises the film's levels against the substrate's, from where a common vacuum level puts them."}, "search": ["the learned potential PET-MAD, with D3's dispersion, relaxed 32 placings, and has a work of separation of 1.05 J/m² for this one", "Tm₂O₂S ends, before relaxing and in one cell of its face, in O, Tm at 0.6 Å, S at 2.4 Å", "SiC₂N₄ ends, before relaxing and in one cell of its face, in SiN, N₃ at 0.8 Å, C₄ at 1.2 Å, N₃ at 1.6 Å", "the potential has no spin, and was given Y in place of Tm"], "other_endings": [], "bonding": "shortest distance across 1.65 Å (Si–O, the film's atom first); contacts within 1.17 times their covalent radii and 0.7 Å of both atoms' shortest: Si–O 1.2 per nm² at 1.65 Å, N–Tm 2.4 per nm² at 2.23–2.98 Å", "structure": {"cell_A": [[-1.853, 9.627, 0.0], [-7.411, -6.418, 0.0], [0.0, 0.0, 50.4]], "symbols": "O Tm S Tm O O Tm S Tm O O Tm S Tm O O Tm S Tm O O Tm S Tm O O Tm S Tm O O Tm S Tm O O Tm S Tm O O Tm S Tm O O Tm S Tm O O Tm S Tm O O Tm S Tm O O Tm S Tm O O Tm S Tm O O Tm S Tm O O Tm S Tm O O Tm S Tm O O Tm S Tm O O Tm S Tm O O Tm S Tm O O Tm S Tm O N Si N N N C C C C N N N Si N N Si N N N C C C C N N N Si N N Si N N N C C C C N N N Si N N Si N N N C C C C N N N Si N N Si N N N C C C C N N N Si N", "substrate_atoms": 105, "positions_from_the_learned_potential_A": [[-5.56, -1.07, 6.99], [-3.71, -2.14, 7.61], [-5.56, -3.21, 9.51], [-5.56, -1.07, 11.4], [-3.71, -2.14, 12.02], [-5.56, -1.07, 13.69], [-3.71, -2.14, 14.26], [-5.56, -3.21, 16.1], [-5.56, -1.07, 17.93], [-3.71, -2.14, 18.5], [-5.56, -1.08, 20.24], [-3.7, -2.13, 20.85], [-5.56, -3.24, 22.72], [-5.55, -1.08, 24.59], [-3.77, -2.19, 25.22], [-7.41, 2.14, 6.99], [-5.56, 1.07, 7.61], [-7.41, 0.0, 9.51], [-7.41, 2.14, 11.4], [-5.56, 1.07, 12.02], [-7.41, 2.14, 13.69], [-5.56, 1.07, 14.26], [-7.41, -0.0, 16.1], [-7.41, 2.14, 17.93], [-5.56, 1.07, 18.5], [-7.41, 2.14, 20.24], [-5.55, 1.07, 20.83], [-7.4, -0.01, 22.69], [-7.42, 2.02, 24.58], [-5.57, 1.05, 25.22], [-3.71, 2.14, 6.99], [-1.85, 1.07, 7.61], [-3.71, 0.0, 9.51], [-3.71, 2.14, 11.4], [-1.85, 1.07, 12.02], [-3.71, 2.14, 13.69], [-1.85, 1.07, 14.26], [-3.71, -0.0, 16.1], [-3.71, 2.14, 17.93], [-1.85, 1.07, 18.5], [-3.71, 2.14, 20.24], [-1.86, 1.06, 20.85], [-3.69, -0.01, 22.74], [-3.73, 2.14, 24.58], [-1.86, 1.22, 25.23], [-5.56, 5.35, 6.99], [-3.71, 4.28, 7.61], [-5.56, 3.21, 9.51], [-5.56, 5.35, 11.4], [-3.71, 4.28, 12.02], [-5.56, 5.35, 13.69], [-3.71, 4.28, 14.26], [-5.56, 3.21, 16.1], [-5.56, 5.35, 17.93], [-3.71, 4.28, 18.5], [-5.57, 5.35, 20.24], [-3.71, 4.29, 20.83], [-5.6, 3.21, 22.73], [-5.46, 5.4, 24.53], [-3.69, 4.28, 25.13], [-7.41, -4.28, 6.99], [-7.41, 4.28, 7.61], [-0.0, 0.0, 9.51], [-7.41, -4.28, 11.4], [-7.41, 4.28, 12.02], [-7.41, -4.28, 13.69], [-7.41, 4.28, 14.26], [0.0, 0.0, 16.1], [-7.41, -4.28, 17.93], [-7.41, 4.28, 18.5], [-7.42, -4.28, 20.24], [-7.42, 4.27, 20.83], [-7.4, -6.4, 22.78], [-7.5, -4.21, 24.56], [-7.38, 4.27, 25.48], [-1.85, 5.35, 6.99], [-7.41, -2.14, 7.61], [-1.85, 3.21, 9.51], [-1.86, 5.35, 11.4], [-7.41, -2.14, 12.02], [-1.85, 5.35, 13.69], [-7.41, -2.14, 14.26], [-1.85, 3.21, 16.1], [-1.85, 5.35, 17.93], [-7.41, -2.14, 18.5], [-1.85, 5.35, 20.23], [-7.41, -2.14, 20.81], [-1.86, 3.21, 22.68], [-1.86, 5.35, 24.53], [-7.42, -2.12, 25.15], [-1.85, -1.07, 6.99], [-1.85, 7.49, 7.61], [-3.71, 6.42, 9.51], [-1.86, -1.07, 11.4], [-1.85, 7.49, 12.02], [-1.85, -1.07, 13.69], [-1.85, 7.49, 14.26], [-3.71, 6.42, 16.1], [-1.85, -1.07, 17.93], [-1.85, 7.49, 18.5], [-1.85, -1.07, 20.24], [-1.86, 7.5, 20.84], [-3.7, 6.44, 22.71], [-1.87, -1.03, 25.05], [-1.82, 7.44, 25.19], [-1.8, 5.39, 43.41], [-7.35, 4.3, 41.85], [-6.23, 3.13, 41.98], [-5.05, -3.77, 42.01], [-7.08, -5.71, 42.0], [-1.8, 5.36, 42.22], [-5.46, 2.17, 41.95], [-4.6, -2.63, 41.98], [-0.88, 0.53, 41.97], [-4.71, 1.25, 41.99], [-4.19, -1.51, 42.02], [-2.05, 0.33, 42.02], [-3.64, 0.02, 41.45], [-1.8, 5.31, 40.97], [-3.62, -0.01, 39.81], [-1.79, 5.34, 39.34], [-8.07, -2.26, 38.74], [-1.34, 6.91, 38.75], [-3.38, 4.96, 38.73], [-3.63, -0.01, 38.6], [-7.33, -3.21, 38.61], [-8.29, 1.6, 38.61], [-4.57, 4.8, 38.6], [-6.62, -4.18, 38.39], [-7.8, 2.69, 38.4], [-5.75, 4.65, 38.39], [-7.34, 4.26, 37.89], [-3.63, -0.0, 37.4], [-7.35, 4.28, 36.21], [-3.64, -0.02, 35.72], [-2.5, -1.19, 35.2], [-3.18, 1.56, 35.22], [-5.23, -0.41, 35.21], [-7.34, 4.27, 35.0], [-3.62, 7.49, 35.0], [-2.73, 2.67, 35.01], [-6.42, -0.55, 34.99], [-2.91, 6.52, 34.79], [-2.24, 3.76, 34.8], [-7.61, -0.69, 34.79], [-1.78, 5.33, 34.29], [-7.34, 4.28, 33.8], [-1.8, 5.34, 32.6], [-7.35, 4.26, 32.12], [-6.21, 3.09, 31.6], [-5.03, -3.79, 31.62], [-7.08, -5.76, 31.6], [-1.78, 5.34, 31.4], [-5.48, 2.14, 31.4], [-4.58, -2.68, 31.41], [-0.86, 0.52, 31.39], [-4.75, 1.19, 31.21], [-4.14, -1.56, 31.24], [-2.05, 0.35, 31.25], [-3.64, -0.01, 30.66], [-1.8, 5.36, 30.2], [-3.63, 0.01, 28.97], [-1.74, 5.33, 28.55], [-8.17, -2.42, 28.09], [-8.45, 0.39, 28.03], [-3.35, 5.12, 27.98], [-2.83, -0.45, 28.14], [-7.39, -3.31, 27.88], [-8.1, 1.52, 27.83], [-4.53, 4.91, 27.79], [-6.63, -4.23, 27.62], [-7.68, 2.64, 27.56], [-5.71, 4.72, 27.53], [-7.31, 4.26, 27.14], [-2.1, -0.87, 27.3]], "relaxed_positions_A": [[-5.56, -1.07, 6.99], [-3.71, -2.14, 7.61], [-5.56, -3.21, 9.51], [-5.56, -1.07, 11.4], [-3.71, -2.14, 12.02], [-5.56, -1.07, 13.69], [-3.71, -2.14, 14.26], [-5.56, -3.21, 16.1], [-5.56, -1.07, 17.93], [-3.71, -2.14, 18.5], [-5.56, -1.07, 20.17], [-3.7, -2.13, 20.74], [-5.56, -3.23, 22.58], [-5.54, -1.08, 24.4], [-3.76, -2.18, 24.98], [-7.41, 2.14, 6.99], [-5.56, 1.07, 7.61], [-7.41, 0.0, 9.51], [-7.41, 2.14, 11.4], [-5.56, 1.07, 12.02], [-7.41, 2.14, 13.69], [-5.56, 1.07, 14.26], [-7.41, 0.0, 16.1], [-7.41, 2.14, 17.93], [-5.56, 1.07, 18.5], [-7.41, 2.14, 20.17], [-5.55, 1.07, 20.74], [-7.4, -0.0, 22.55], [-7.42, 2.0, 24.39], [-5.57, 1.05, 24.99], [-3.71, 2.14, 6.99], [-1.85, 1.07, 7.61], [-3.71, 0.0, 9.51], [-3.71, 2.14, 11.4], [-1.85, 1.07, 12.02], [-3.71, 2.14, 13.69], [-1.85, 1.07, 14.26], [-3.71, 0.0, 16.1], [-3.71, 2.14, 17.93], [-1.85, 1.07, 18.5], [-3.71, 2.14, 20.17], [-1.86, 1.06, 20.74], [-3.7, 0.0, 22.59], [-3.73, 2.15, 24.39], [-1.88, 1.23, 24.98], [-5.56, 5.35, 6.99], [-3.71, 4.28, 7.61], [-5.56, 3.21, 9.51], [-5.56, 5.35, 11.4], [-3.71, 4.28, 12.02], [-5.56, 5.35, 13.69], [-3.71, 4.28, 14.26], [-5.56, 3.21, 16.1], [-5.56, 5.35, 17.93], [-3.71, 4.28, 18.5], [-5.56, 5.35, 20.17], [-3.71, 4.29, 20.73], [-5.6, 3.22, 22.6], [-5.44, 5.41, 24.35], [-3.68, 4.29, 24.93], [-7.41, -4.28, 6.99], [-7.41, 4.28, 7.61], [-0.0, 0.0, 9.51], [-7.41, -4.28, 11.4], [-7.41, 4.28, 12.02], [-7.41, -4.28, 13.69], [-7.41, 4.28, 14.26], [0.0, 0.0, 16.1], [-7.41, -4.28, 17.93], [-7.41, 4.28, 18.5], [-7.41, -4.28, 20.17], [-7.42, 4.28, 20.74], [-7.39, -6.4, 22.64], [-7.52, -4.19, 24.36], [-7.38, 4.28, 25.24], [-1.85, 5.35, 6.99], [-7.41, -2.14, 7.61], [-1.85, 3.21, 9.51], [-1.86, 5.35, 11.4], [-7.41, -2.14, 12.02], [-1.85, 5.35, 13.69], [-7.41, -2.14, 14.26], [-1.85, 3.21, 16.1], [-1.85, 5.35, 17.93], [-7.41, -2.14, 18.5], [-1.85, 5.35, 20.17], [-7.41, -2.14, 20.72], [-1.86, 3.22, 22.53], [-1.86, 5.35, 24.35], [-7.42, -2.11, 24.92], [-1.85, -1.07, 6.99], [-1.85, 7.49, 7.61], [-3.71, 6.42, 9.51], [-1.86, -1.07, 11.4], [-1.85, 7.49, 12.02], [-1.85, -1.07, 13.69], [-1.85, 7.49, 14.26], [-3.71, 6.42, 16.1], [-1.85, -1.07, 17.93], [-1.85, 7.49, 18.5], [-1.85, -1.07, 20.17], [-1.85, 7.5, 20.74], [-3.7, 6.44, 22.56], [-1.86, -1.02, 24.81], [-1.82, 7.43, 24.96], [-1.7, 5.32, 43.2], [-7.25, 4.23, 41.64], [-6.13, 3.06, 41.77], [-4.95, -3.84, 41.8], [-6.98, -5.78, 41.79], [-1.7, 5.29, 42.01], [-5.37, 2.1, 41.74], [-4.5, -2.69, 41.77], [-0.78, 0.46, 41.76], [-4.61, 1.18, 41.78], [-4.09, -1.58, 41.81], [-1.95, 0.26, 41.81], [-3.54, -0.05, 41.24], [-1.7, 5.24, 40.76], [-3.52, -0.08, 39.6], [-1.69, 5.27, 39.13], [-7.97, -2.33, 38.53], [-1.24, 6.84, 38.54], [-3.28, 4.89, 38.52], [-3.53, -0.07, 38.4], [-7.23, -3.28, 38.4], [-8.19, 1.53, 38.41], [-4.47, 4.73, 38.39], [-6.52, -4.24, 38.19], [-7.7, 2.62, 38.2], [-5.65, 4.59, 38.18], [-7.24, 4.2, 37.68], [-3.53, -0.07, 37.2], [-7.25, 4.21, 36.0], [-3.54, -0.08, 35.52], [-2.4, -1.26, 35.0], [-3.08, 1.49, 35.02], [-5.13, -0.48, 35.0], [-7.24, 4.2, 34.79], [-3.52, 7.42, 34.8], [-2.63, 2.6, 34.8], [-6.32, -0.61, 34.79], [-2.81, 6.45, 34.58], [-2.14, 3.69, 34.59], [-7.51, -0.76, 34.58], [-1.69, 5.27, 34.08], [-7.24, 4.21, 33.59], [-1.7, 5.28, 32.4], [-7.25, 4.19, 31.91], [-6.11, 3.02, 31.39], [-4.93, -3.86, 31.41], [-6.98, -5.83, 31.4], [-1.68, 5.27, 31.19], [-5.38, 2.07, 31.19], [-4.48, -2.75, 31.2], [-0.76, 0.46, 31.18], [-4.63, 1.13, 31.01], [-4.05, -1.62, 31.06], [-1.96, 0.27, 31.06], [-3.54, -0.08, 30.47], [-1.7, 5.3, 29.99], [-3.52, -0.09, 28.79], [-1.79, 5.32, 28.34], [-8.25, -2.41, 27.78], [-8.55, 0.4, 27.81], [-3.43, 5.13, 27.85], [-2.74, -0.51, 27.91], [-7.46, -3.3, 27.59], [-8.19, 1.53, 27.58], [-4.59, 4.9, 27.62], [-6.69, -4.22, 27.34], [-7.76, 2.63, 27.28], [-5.76, 4.71, 27.32], [-7.36, 4.26, 26.89], [-2.03, -0.9, 27.03]], "largest_force_eV_per_A": 0.075}, "notes_on_the_results": {"warnings": ["The slab of Tm₂O₂S carries a field, by which its levels are put 0.16 eV higher at the interface than in its middle. The values are less sure for that.", "In the slab of SiC₂N₄, the elements' potentials have shifted from the bulk's by amounts that differ by 0.37 eV, and their mean places its edges.", "Alone, the slab of SiC₂N₄ has states deep in its gap, as a face that isn't fully reconstructed does. Its bare levels, the dipole and the work may therefore be far from a real surface's, and so may the line-up where the crystals hardly bond.", "The joined cell has rearranged, moving an atom of N in SiC₂N₄ by 1.8 Å, and another search could end elsewhere.", "Alone, the slab of SiC₂N₄ has rearranged, moving an atom of N by 2.6 Å. Its bare levels are that slab's, and the work is measured against it."]}, "run_times": ["structure search with the learned potential PET-MAD and D3 (175 atoms): 548 s on 16 vCPUs (AMD EPYC).", "r²SCAN+rVV10 potentials and edges of a bulk crystal in our DFT code, 2 runs (5 to 14 atoms): 5 to 8 s each on 16 vCPUs (AMD EPYC, Intel Xeon).", "HSE06 band edges of a bulk crystal in our DFT code (5 atoms): 21 s on 16 vCPUs (AMD EPYC).", "HSE06 band edges of a bulk crystal in our DFT code (14 atoms): 7 s on 16 vCPUs (AMD EPYC).", "r²SCAN+rVV10 relaxation of a slab in our DFT code, 3 runs (70 to 175 atoms): 84 to 517 s each on 16 vCPUs (Intel Xeon).", "r²SCAN+rVV10 single point of a slab in our DFT code, 3 runs (70 to 175 atoms): 106 to 440 s each on 16 vCPUs (Intel Xeon)."]}